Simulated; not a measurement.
{"reaction": "SiCl(CH3)3 + CH3CH2OH → SiCl(CH3)2(OCH2CH3) + CH4", "what": "Protolysis in the gas: the CH3CH2O of CH3CH2OH takes the place of CH3 on Si, and that leaves with its H.", "about": "One reaction of two uncharged molecules in the gas. The first is a precursor for atomic layer or chemical vapour deposition, a fragment of one or the product of its earlier exchanges, and the other a co-reactant, etchant, by-product or radical that it may meet. Such reactions run where doses overlap, and are only analogues of those on a surface. The reaction was listed by rule, so the same pair may react faster in another way, and its molecules may never have been made. Each is taken as a monomer, though some, such as BH3 and many of Al's, dimerise. Formulas show which atoms are joined, and no multiple bonds.", "method": {"program": "PySCF 2.15.1, in Gaussian basis sets with density fitting. Elements beyond Kr have scalar-relativistic core potentials, and lighter ones no relativity.", "search": "The learned potential OrbMol-v2 searched each molecule's shapes, conformers and spins. It sought the path from random guesses with the bonds half made, and by drawing the free molecules together, and followed each saddle down on both sides. Isomers of one complex are taken to interconvert freely.", "structures": "The lowest few forms of each molecule and the lowest path's saddles were relaxed in ωB97X-D3(BJ), in def2-TZVP with def2-SVP on C and H. So were that path's intermediates, and the reactants' complex and the deepest one where the potential binds them by over 34 kJ/mol, in one whole spin. That functional also gave the harmonic vibrations (by finite differences), the dipoles, the Mayer bond orders and the Hirshfeld charges, whose free atoms are spherical, spin-restricted Hartree–Fock ones.", "energies": "Single points on those structures in def2-TZVPD, with no counterpoise correction. ωB97M-V is the main method, and each molecule has the spin that is lowest in it. Open shells are unrestricted, and so is a singlet saddle, pair's complex or molecule with a partly filled d shell, where ωB97X-D3(BJ) finds that lower. Those states were tested for stability only in that functional, from which the others start. The d⁰ molecules of Cr, Ru and Os were tested too, unless a doubt says otherwise, but are taken as open shells only where all four functionals prefer that by 8 kJ/mol or more, since exact exchange favours it. Other singlet molecules are restricted and untested. r²SCAN has no exact exchange, and usually puts barriers too low. Spin–orbit coupling is left out, but for the levels of free O, OH and halogen atoms, which are from separate first-order PBE0 runs in our DFT code.", "CCSD(T)": "On restricted Hartree–Fock orbitals with a frozen core, in def2-TZVPP, plus MP2's change on going to def2-QZVPP. It isn't extrapolated to a complete basis. Transition metals' outer s and p shells, and the d shells of Ga to Br and In to I, are correlated in these valence bases with no counterpoise correction, which overbinds their saddles and complexes (by up to 26 kJ/mol, or 39%, in a few tests in MP2).", "thermal_terms": "Ideal gases at 1 bar, of rigid rotors with unscaled harmonic vibrations, each in one conformer. The entropy of modes under about 100 cm⁻¹ is damped by Grimme's formula. All the methods share these terms.", "rates": "Transition-state theory from the free reactants over each saddle, with Eckart's tunnelling. That is in series with their meeting, as hard spheres 5 Å across, and with the products' parting, by detailed balance with such a meeting (or for a single product, with its falling apart at kT/h). They're forward rates, in the limit of high pressure, with any complex in a steady state. An error of 10 kJ/mol changes one eightfold at 300 °C. The shared entropies' error can be tenfold too, and isn't in the spread."}, "known_errors": ["Against measurements on small molecules, ωB97M-V missed three of our five marks. Its reaction enthalpies are off by 7 kJ/mol on average (8%) in 27 cases with no transition metal, which passed, and by 20 (24%) in 14 with one, which missed. Its 16 rates of abstraction are off threefold on average, which passed. Its 12 other rates are off twentyfold, and their changes between like cases by 106%, which missed. The worst are its only two of transition metals: Ti(NMe2)4 with NH3 is ten million times too slow, for no known reason, and Fe(CO)4 with H2, which changes spin, 20,000 times too fast. Its 20 activation energies are off by 7 kJ/mol (42%), which missed. In that order CCSD(T), which lacks that Ti case, is off by 6%, 16%, elevenfold, eightfold and 21%. Four more cases have no calculated rate. Nearly all the rates are of silanes and germanes, and none is of Mo, W, Ru, Rh or Ir, nor of an exchange between centres, a silylation, an addition to an oxo or a transfer of O.", "In 47 random cases with a rate, most of them small, a separate search from other random starts gave one over ten times higher in 1 (2%), by 300,000 times, and over ten times lower in 2.", "DFT refines only the potential's lowest saddle for a stage, unless that fails. "], "molecules": {"SiCl(CH3)3": {"spin": "singlet", "reacting_bonds": ["Si–C 1.86 Å, order 1.15"], "charges_e": ["Si +0.39"], "dipole_D": 2.32, "symmetry_number": 3}, "CH3CH2OH": {"spin": "singlet", "reacting_bonds": ["H–O 0.96 Å, order 0.98"], "dipole_D": 1.66, "symmetry_number": 1}, "SiCl(CH3)2(OCH2CH3)": {"spin": "singlet", "reacting_bonds": ["Si–O 1.64 Å, order 1.20"], "charges_e": ["Si +0.43"], "dipole_D": 1.88, "symmetry_number": 1}, "CH4": {"spin": "singlet", "reacting_bonds": ["H–C 1.10 Å, order 1.00"], "dipole_D": 0.0, "symmetry_number": 12}}, "reaction_enthalpy_at_298_K_kJ_mol": {"ωB97M-V": -112.5, "PW6B95-D3(BJ)": -113.9, "PBE0-D3(BJ)": -105.1, "r²SCAN-D4": -114.9, "CCSD(T)": -113.8, "range": "9.8 kJ/mol, 9% of their mean size", "signs": "agree"}, "of_which_zero_point_kJ_mol": -1.9, "reaction_entropy_at_298_K_J_mol_K": -17.3, "ωB97M-V_reaction_free_energy_at_1_bar_kJ_mol": {"100 °C": -105.4, "200 °C": -102.5, "300 °C": -99.5, "400 °C": -96.2}, "paths": [{"whole_spin": "singlet", "tries": 176, "path": "The lowest found. A lower one may exist.", "stages": [{"saddle_between": "the reactants' complex and the products' complex, by descents on the potential, whose saddle is like this one", "imaginary_mode_cm-1": "1092i", "enthalpy_over_the_free_reactants_at_298_K_kJ_mol": {"ωB97M-V": 152.8, "PW6B95-D3(BJ)": 153.8, "PBE0-D3(BJ)": 149.3, "r²SCAN-D4": 143.9, "CCSD(T)": 158.8, "range": "14.9 kJ/mol, 10% of their mean size", "signs": "agree"}, "of_which_zero_point_kJ_mol": -3.7, "entropy_at_298_K_J_mol_K": -169.9, "parting": ["Si–C 2.21 Å, order 0.69", "H–O 1.10 Å, order 0.55"], "forming": ["Si–O 1.80 Å, order 0.73", "H–C 1.51 Å, order 0.33"], "other_bonds_between_the_two": ["Si–H 1.90 Å, order 0.12"], "charge_on_the_first_reactants_atoms_e": -0.16, "structure_Å": "C 0.00 0.00 0.00; H 0.04 0.39 1.03; H -0.84 0.50 -0.50; H 0.94 0.35 -0.47; Si -0.44 -2.04 0.73; C 1.05 -2.08 1.86; H 1.40 -1.08 2.16; H 0.82 -2.68 2.75; H 1.88 -2.59 1.34; C -2.13 -1.49 1.29; H -2.46 -2.11 2.14; H -2.84 -1.67 0.46; H -2.18 -0.43 1.56; Cl -0.88 -4.19 0.91; C -0.08 -4.12 -2.61; H 0.56 -4.87 -3.09; H -0.52 -3.48 -3.39; H -0.88 -4.63 -2.06; C 0.75 -3.29 -1.64; H 1.18 -3.92 -0.85; H 1.56 -2.75 -2.16; O -0.08 -2.28 -1.02; H 0.18 -1.22 -0.87"}]}], "rates": {"°C": [100, 200, 300, 400], "log10_rate_constant_cm3_per_molecule_and_s": {"ωB97M-V": [-36.4, -32.0, -29.0, -26.9], "PW6B95-D3(BJ)": [-36.6, -32.1, -29.1, -27.0], "PBE0-D3(BJ)": [-35.9, -31.6, -28.7, -26.7], "r²SCAN-D4": [-35.2, -31.0, -28.2, -26.2], "CCSD(T)": [-37.3, -32.6, -29.6, -27.4], "range": [2.1, 1.6, 1.4, 1.2]}, "ωB97M-V_log10_chance_per_collision": [-27.0, -22.6, -19.7, -17.6], "ωB97M-V_limited_at_300_°C_by": "a saddle", "ωB97M-V_tunnelling_factor_at_the_highest_saddle": [2.4, 1.7, 1.4, 1.3]}, "run_times": ["search over shapes, conformers and spins, with the learned potential OrbMol-v2, 4 runs (5 to 18 atoms): 9 to 76 s each on 4 vCPUs (AMD EPYC, Intel Xeon).", "ωB97X-D3(BJ) relaxations and vibrations, and single points in four functionals, in PySCF, 2 runs (14 to 18 atoms): 279 to 670 s each on 8 vCPUs (AMD EPYC, Intel Xeon).", "ωB97X-D3(BJ) relaxations and vibrations, and single points in four functionals, in PySCF, 2 runs (5 to 9 atoms): 15 to 112 s each on 4 vCPUs (AMD EPYC, Intel Xeon).", "search for a reaction's path, with the learned potential OrbMol-v2, 2 runs (23 atoms): 824 to 897 s each on 16 vCPUs (AMD EPYC).", "ωB97X-D3(BJ) saddle search and vibrations, and single points in four functionals, in PySCF (23 atoms): 2,141 s on 8 vCPUs (AMD EPYC).", "CCSD(T) in a triple-zeta basis, and MP2 in that and a quadruple-zeta one, in PySCF (23 atoms): 9,151 s on 32 vCPUs (Intel Xeon).", "CCSD(T) in a triple-zeta basis, and MP2 in that and a quadruple-zeta one, in PySCF, 2 runs (14 to 18 atoms): 504 to 3,989 s each on 16 vCPUs (AMD EPYC, Intel Xeon).", "CCSD(T) in a triple-zeta basis, and MP2 in that and a quadruple-zeta one, in PySCF, 2 runs (5 to 9 atoms): 7 to 73 s each on 4 vCPUs (AMD EPYC, Intel Xeon)."]}